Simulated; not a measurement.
{"material": "R-3m RbDyO₂(10-14) on F-43m GaP(110)", "family": "junctions of semiconductors and insulators", "design": {"substrate": "GaP", "film": "RbDyO2", "fit": 1}, "method": "One abrupt interface between two stoichiometric slabs in vacuum, at 0 K, with the film strained to the substrate. Indices are on the axes of each space group's standard setting. Each crystal was relaxed beforehand in r²SCAN+rVV10 in VASP. The learned potential PET-MAD ranked its faces and endings, and with D3 chose the arrangement, and but for magnetic metals and some other magnets set the film's thinning and inner displacements and each slab's far face, which DFT holds as they are. r²SCAN+rVV10 in our DFT code (PAW, 480 eV, dipole correction) relaxed up to 6 Å on each side of the interface, and the same atoms of each slab alone, for up to three pairs of endings. The values are those of the pair with the highest work of separation less the cost of its two cuts, which is the potential's less what the bare slabs gain in DFT. Band edges are those of the unstrained bulk crystals in HSE06, plus any spin–orbit shift from r²SCAN in VASP, lined up by the atoms' potentials in each slab's middle, and followed to the interface along any field there.", "check_against_measurements": {"summary": "The valence offsets were compared with published measurements on 103 pairs, whatever face was measured, and the conduction offsets on 40, many of them derived from measured gaps. They were 0.91 and 0.93 eV off (root mean square). Half of the valence offsets were within 0.38 eV, but 19 missed by over 1 eV, and the worst by 3.9 eV. Sorted afterwards, those with a face that is said to be made neutral by a partly filled plane, or with a warning of a field, did no better than predicting no change, and those with a gap of over 6 eV were about 1.2 eV off. The work and the dipole are unchecked. About a fifth of the library was added after this comparison: most of its magnets, ordered alloys and semimetals, every crystal of over 24 atoms, and those with Pr, Nd or a noble gas.", "properties": {"valence offset": {"bar": "missed, with a mean error in a change of 0.92 eV, against a bar of 0.35 and 1.76 for predicting no change", "least_change_taken_as_resolved": "0.95 eV"}, "conduction offset": {"bar": "missed, with a mean error in a change of 0.70 eV, against a bar of 0.35 and 1.42 for predicting no change", "least_change_taken_as_resolved": "0.95 eV"}}}, "known_limit": "Where our DFT code holds a lanthanide's 4f shell in the core, it uses pslibrary's PAW files with an added f projector. That projector was set by agreement with VASP, so a repeat in VASP isn't wholly independent. Our DFT code often warns that a k-mesh, which is shifted off Γ, lacks the crystal's symmetry. For 107 bulk crystals with that warning, the HSE06 gaps were within 0.1 eV of VASP's. Its effect on the slabs is untested.", "warnings": ["The 4f electrons of Dy are held in the core, as for a trivalent atom, by pslibrary's PAW files with an added f projector that was set by agreement with VASP.", "Nothing tests how far the two crystals would react in time, or whether this interface could be grown. Other faces, endings or oxygen contents can give very different values."], "substrate": {"formula": "GaP", "space_group": "F-43m", "lattice_lengths_A": [5.434, 5.434, 5.434], "face": "(110)", "cells_in_the_ending": 1, "outer_planes_before_relaxing": "GaP, GaP at 1.9 Å", "on_the_relaxed_bare_face": "each element's outermost atom lies at a depth of 0.0 Å for P and 0.6 Å for Ga", "hse06_gap_eV": 2.21, "r2scan_rvv10_gap_without_spin_orbit_coupling_eV": 1.79, "spin_orbit_coupling_included": true, "bare_ionisation_energy_eV": 5.75, "bare_electron_affinity_eV": 3.53}, "film": {"formula": "RbDyO2", "space_group": "R-3m", "lattice_lengths_A": [3.466, 3.466, 19.428], "face": "(10-14)", "cells_in_the_ending": 1, "outer_planes_before_relaxing": "RbDyO, O at 0.5 Å, RbDyO at 2.7 Å", "on_the_relaxed_bare_face": "each element's outermost atom lies at a depth of 0.0 Å for Rb, 0.2 Å for O and 0.5 Å for Dy", "note": "The lattice lengths are the unstrained crystal's, and the bare levels the strained film's.", "hse06_gap_eV": 5.04, "r2scan_rvv10_gap_without_spin_orbit_coupling_eV": 4.04, "spin_orbit_coupling_included": true, "bare_ionisation_energy_eV": 4.96, "bare_electron_affinity_eV": -0.08}, "fit": "3 cells of RbDyO₂(10-14) on 4 of GaP(110), with [20-2-1] along [1-10], in 83.5 Å² and 176 atoms; the film is strained by +4.5% and +0.9% in the plane and −1.3% along its normal", "values": {"valence_offset_eV": -1.26, "conduction_offset_eV": 1.57, "work_of_separation_J_per_m2": 0.63, "shortest_distance_across_A": 1.84, "interface_dipole_eV": -2.05, "alignment": "straddling (type I), with the lower conduction edge in GaP and the higher valence edge in GaP"}, "standard_errors": {}, "definitions": {"valence_offset_eV": "The film's valence edge less the substrate's.", "conduction_offset_eV": "The film's conduction edge less the substrate's.", "work_of_separation_J_per_m2": "The energy to part the interface into two relaxed slabs, with the film still strained.", "shortest_distance_across_A": "The shortest distance between an atom of the substrate and one of the film.", "interface_dipole_eV": "How far joining raises the film's levels against the substrate's, from where a common vacuum level puts them."}, "search": ["the learned potential PET-MAD, with D3's dispersion, relaxed 32 placings, and has a work of separation of 0.66 J/m² for this one", "GaP ends, before relaxing and in one cell of its face, in GaP, GaP at 1.9 Å", "RbDyO₂ ends, before relaxing and in one cell of its face, in RbDyO, O at 0.5 Å, RbDyO at 2.7 Å", "the potential has no spin, and was given Y in place of Dy"], "other_endings": [], "bonding": "shortest distance across 1.84 Å (O–Ga, the film's atom first); contacts within 1.17 times their covalent radii and 0.7 Å of both atoms' shortest: O–Ga 1.2 per nm² at 1.84 Å, Dy–P 2.4 per nm² at 3.01–3.36 Å, Rb–P 3.6 per nm² at 3.08–3.34 Å, Rb–Ga 1.2 per nm² at 3.79 Å", "structure": {"cell_A": [[7.685, 0.0, 0.0], [0.0, 10.869, 0.0], [0.0, 0.0, 51.84]], "symbols": "Ga P Ga P Ga P Ga P Ga P Ga P Ga P Ga P Ga P Ga P Ga P Ga P Ga P Ga P Ga P Ga P Ga P Ga P Ga P Ga P Ga P Ga P Ga P Ga P Ga P Ga P Ga P Ga P Ga P Ga P Ga P Ga P Ga P Ga P Ga P Ga P Ga P Ga P Ga P Ga P O Rb Dy O O Rb Dy O O Rb Dy O O Rb Dy O O Rb Dy O O Rb Dy O O Rb Dy O O Rb Dy O O Rb Dy O O Rb Dy O O Rb Dy O O Rb Dy O O Rb Dy O O Rb Dy O O Rb Dy O O Rb Dy O O Rb Dy O O Rb Dy O O Rb Dy O O Rb Dy O O Rb Dy O O Rb Dy O O Rb Dy O O Rb Dy O", "substrate_atoms": 80, "positions_from_the_learned_potential_A": [[1.92, 2.34, 7.23], [7.68, 1.2, 6.63], [7.68, 0.0, 8.68], [1.92, 4.08, 8.77], [1.92, 2.7, 10.7], [7.68, 1.34, 10.66], [0.0, 0.0, 12.59], [1.92, 4.08, 12.59], [1.92, 2.72, 14.52], [0.0, 1.36, 14.52], [0.0, 0.0, 16.44], [1.92, 4.08, 16.44], [1.92, 2.72, 18.36], [0.0, 1.36, 18.36], [0.0, 10.84, 20.23], [1.93, 4.09, 20.28], [1.95, 2.74, 22.2], [0.0, 1.41, 22.1], [0.03, 10.56, 23.58], [1.87, 3.89, 24.23], [1.92, 7.77, 7.23], [7.68, 6.64, 6.63], [7.68, 5.44, 8.68], [1.92, 9.51, 8.77], [1.92, 8.14, 10.7], [7.68, 6.77, 10.66], [0.0, 5.43, 12.59], [1.92, 9.51, 12.59], [1.92, 8.15, 14.52], [0.0, 6.79, 14.52], [0.0, 5.43, 16.44], [1.92, 9.51, 16.44], [1.92, 8.15, 18.36], [0.0, 6.79, 18.36], [0.01, 5.44, 20.26], [1.93, 9.48, 20.3], [1.97, 8.13, 22.25], [0.01, 6.81, 22.22], [7.66, 5.03, 23.7], [1.92, 9.44, 24.3], [5.76, 2.34, 7.23], [3.84, 1.2, 6.63], [3.84, 0.0, 8.68], [5.76, 4.08, 8.77], [5.77, 2.7, 10.7], [3.84, 1.34, 10.66], [3.84, 0.0, 12.59], [5.76, 4.08, 12.59], [5.76, 2.72, 14.52], [3.84, 1.36, 14.52], [3.84, 0.0, 16.44], [5.76, 4.08, 16.44], [5.76, 2.72, 18.36], [3.84, 1.36, 18.36], [3.84, 10.84, 20.23], [5.76, 4.1, 20.25], [5.74, 2.76, 22.16], [3.85, 1.38, 22.13], [3.85, 10.56, 23.68], [5.73, 3.92, 24.16], [5.76, 7.77, 7.23], [3.84, 6.64, 6.63], [3.84, 5.44, 8.68], [5.76, 9.51, 8.77], [5.77, 8.14, 10.7], [3.84, 6.77, 10.66], [3.84, 5.43, 12.59], [5.76, 9.51, 12.59], [5.76, 8.15, 14.52], [3.84, 6.79, 14.52], [3.84, 5.43, 16.44], [5.76, 9.51, 16.44], [5.76, 8.15, 18.36], [3.84, 6.79, 18.36], [3.84, 5.48, 20.34], [5.76, 9.48, 20.28], [5.72, 8.1, 22.2], [3.83, 6.72, 22.38], [3.79, 5.27, 24.42], [5.8, 9.44, 24.17], [5.14, 10.85, 44.96], [2.67, 9.04, 45.21], [6.49, 9.04, 44.71], [0.37, 10.85, 44.61], [6.7, 9.04, 42.56], [4.26, 10.85, 42.36], [0.54, 10.85, 42.37], [1.98, 9.04, 42.11], [0.59, 10.86, 40.05], [5.92, 9.04, 39.81], [2.08, 9.04, 39.81], [3.56, 10.85, 39.57], [2.18, 9.04, 37.53], [7.51, 10.85, 37.29], [3.67, 10.85, 37.29], [5.16, 9.04, 37.05], [3.77, 10.86, 35.01], [1.42, 9.04, 34.77], [5.26, 9.04, 34.77], [6.75, 10.85, 34.53], [5.37, 9.04, 32.49], [3.01, 10.85, 32.25], [6.86, 10.85, 32.25], [0.66, 9.04, 32.01], [6.94, 10.86, 29.98], [4.66, 9.03, 29.71], [0.7, 9.03, 29.71], [2.19, 10.86, 29.51], [0.8, 9.05, 27.5], [6.24, 7.27, 26.64], [2.3, 7.38, 27.19], [3.72, 9.07, 27.25], [5.14, 3.6, 44.96], [2.67, 1.79, 45.21], [6.49, 1.8, 44.71], [0.37, 3.6, 44.61], [6.7, 1.79, 42.56], [4.26, 3.61, 42.36], [0.54, 3.61, 42.37], [1.98, 1.8, 42.11], [0.59, 3.61, 40.05], [5.92, 1.8, 39.81], [2.08, 1.79, 39.81], [3.56, 3.6, 39.57], [2.18, 1.8, 37.53], [7.51, 3.61, 37.29], [3.67, 3.61, 37.29], [5.16, 1.79, 37.05], [3.77, 3.61, 35.01], [1.42, 1.8, 34.77], [5.26, 1.79, 34.77], [6.75, 3.6, 34.53], [5.37, 1.8, 32.49], [3.01, 3.61, 32.25], [6.86, 3.61, 32.25], [0.66, 1.79, 32.01], [6.94, 3.61, 29.97], [4.59, 1.77, 29.71], [0.72, 1.78, 29.74], [2.24, 3.61, 29.41], [0.79, 1.79, 27.48], [6.2, 0.07, 27.0], [2.38, 10.8, 27.31], [3.67, 1.78, 27.13], [5.14, 7.22, 44.96], [2.67, 5.41, 45.21], [6.49, 5.42, 44.71], [0.37, 7.23, 44.61], [6.7, 5.42, 42.56], [4.26, 7.23, 42.36], [0.54, 7.23, 42.37], [1.98, 5.42, 42.11], [0.59, 7.23, 40.05], [5.92, 5.42, 39.81], [2.08, 5.42, 39.81], [3.56, 7.23, 39.57], [2.18, 5.42, 37.53], [7.51, 7.23, 37.29], [3.67, 7.23, 37.29], [5.16, 5.42, 37.05], [3.77, 7.23, 35.01], [1.42, 5.42, 34.77], [5.26, 5.42, 34.77], [6.75, 7.23, 34.53], [5.37, 5.42, 32.49], [3.01, 7.23, 32.25], [6.86, 7.23, 32.25], [0.66, 5.42, 32.01], [6.95, 7.21, 29.97], [4.67, 5.46, 29.58], [0.76, 5.43, 29.66], [2.25, 7.2, 29.41], [0.91, 5.42, 27.45], [6.27, 3.54, 27.16], [2.2, 3.41, 27.17], [3.73, 5.8, 26.2]], "relaxed_positions_A": [[1.92, 2.34, 7.23], [7.68, 1.2, 6.63], [7.68, 0.0, 8.68], [1.92, 4.08, 8.77], [1.92, 2.7, 10.7], [7.68, 1.34, 10.66], [0.0, 0.0, 12.59], [1.92, 4.08, 12.59], [1.92, 2.72, 14.52], [0.0, 1.36, 14.52], [0.0, 0.0, 16.44], [1.92, 4.08, 16.44], [1.92, 2.72, 18.36], [0.0, 1.36, 18.36], [-0.0, 10.84, 20.24], [1.93, 4.08, 20.29], [1.94, 2.74, 22.23], [0.01, 1.41, 22.12], [0.04, 10.54, 23.6], [1.88, 3.89, 24.25], [1.92, 7.77, 7.23], [7.68, 6.64, 6.63], [7.68, 5.44, 8.68], [1.92, 9.51, 8.77], [1.92, 8.14, 10.7], [7.68, 6.77, 10.66], [0.0, 5.43, 12.59], [1.92, 9.51, 12.59], [1.92, 8.15, 14.52], [0.0, 6.79, 14.52], [0.0, 5.43, 16.44], [1.92, 9.51, 16.44], [1.92, 8.15, 18.36], [0.0, 6.79, 18.36], [0.01, 5.43, 20.27], [1.92, 9.48, 20.3], [1.97, 8.13, 22.26], [0.01, 6.81, 22.22], [7.67, 5.03, 23.72], [1.92, 9.41, 24.32], [5.76, 2.34, 7.23], [3.84, 1.2, 6.63], [3.84, 0.0, 8.68], [5.76, 4.08, 8.77], [5.77, 2.7, 10.7], [3.84, 1.34, 10.66], [3.84, 0.0, 12.59], [5.76, 4.08, 12.59], [5.76, 2.72, 14.52], [3.84, 1.36, 14.52], [3.84, 0.0, 16.44], [5.76, 4.08, 16.44], [5.76, 2.72, 18.36], [3.84, 1.36, 18.36], [3.84, 10.84, 20.25], [5.76, 4.09, 20.26], [5.75, 2.75, 22.19], [3.85, 1.38, 22.15], [3.85, 10.55, 23.71], [5.73, 3.93, 24.18], [5.76, 7.77, 7.23], [3.84, 6.64, 6.63], [3.84, 5.44, 8.68], [5.76, 9.51, 8.77], [5.77, 8.14, 10.7], [3.84, 6.77, 10.66], [3.84, 5.43, 12.59], [5.76, 9.51, 12.59], [5.76, 8.15, 14.52], [3.84, 6.79, 14.52], [3.84, 5.43, 16.44], [5.76, 9.51, 16.44], [5.76, 8.15, 18.36], [3.84, 6.79, 18.36], [3.84, 5.47, 20.35], [5.76, 9.48, 20.29], [5.72, 8.1, 22.23], [3.83, 6.72, 22.39], [3.79, 5.29, 24.43], [5.8, 9.42, 24.2], [5.13, 10.85, 44.95], [2.66, 9.04, 45.2], [6.48, 9.04, 44.7], [0.37, 10.85, 44.6], [6.69, 9.04, 42.55], [4.25, 10.85, 42.35], [0.53, 10.85, 42.35], [1.97, 9.04, 42.09], [0.58, 10.85, 40.04], [5.91, 9.04, 39.8], [2.07, 9.04, 39.8], [3.55, 10.85, 39.56], [2.17, 9.04, 37.52], [7.5, 10.85, 37.28], [3.66, 10.85, 37.28], [5.15, 9.04, 37.04], [3.76, 10.85, 35.0], [1.41, 9.04, 34.76], [5.25, 9.04, 34.76], [6.74, 10.85, 34.52], [5.36, 9.04, 32.48], [3.0, 10.85, 32.24], [6.85, 10.85, 32.24], [0.65, 9.04, 32.0], [6.94, 10.86, 29.96], [4.64, 9.03, 29.73], [0.69, 9.03, 29.72], [2.19, 10.86, 29.51], [0.81, 9.06, 27.49], [6.24, 7.28, 26.72], [2.3, 7.39, 27.21], [3.72, 9.09, 27.25], [5.13, 3.6, 44.95], [2.66, 1.79, 45.2], [6.48, 1.79, 44.7], [0.37, 3.6, 44.6], [6.69, 1.79, 42.55], [4.25, 3.6, 42.35], [0.53, 3.6, 42.35], [1.97, 1.79, 42.09], [0.58, 3.61, 40.04], [5.91, 1.79, 39.8], [2.07, 1.79, 39.8], [3.55, 3.6, 39.56], [2.17, 1.8, 37.52], [7.5, 3.61, 37.28], [3.66, 3.6, 37.28], [5.15, 1.79, 37.04], [3.76, 3.61, 35.0], [1.41, 1.79, 34.76], [5.25, 1.79, 34.76], [6.74, 3.6, 34.52], [5.36, 1.8, 32.48], [3.0, 3.61, 32.24], [6.85, 3.6, 32.24], [0.65, 1.79, 32.0], [6.95, 3.61, 29.96], [4.58, 1.78, 29.72], [0.71, 1.78, 29.75], [2.24, 3.6, 29.42], [0.8, 1.79, 27.48], [6.2, 0.05, 27.05], [2.37, 10.82, 27.34], [3.67, 1.78, 27.14], [5.13, 7.22, 44.95], [2.66, 5.41, 45.2], [6.48, 5.42, 44.7], [0.37, 7.22, 44.6], [6.69, 5.42, 42.55], [4.25, 7.23, 42.35], [0.53, 7.23, 42.35], [1.97, 5.42, 42.09], [0.58, 7.23, 40.04], [5.91, 5.42, 39.8], [2.07, 5.42, 39.8], [3.55, 7.23, 39.56], [2.17, 5.42, 37.52], [7.5, 7.23, 37.28], [3.66, 7.23, 37.28], [5.15, 5.41, 37.04], [3.76, 7.23, 35.0], [1.41, 5.42, 34.76], [5.25, 5.42, 34.76], [6.74, 7.23, 34.52], [5.36, 5.42, 32.48], [3.0, 7.23, 32.24], [6.85, 7.23, 32.24], [0.65, 5.41, 32.0], [6.95, 7.21, 29.95], [4.67, 5.46, 29.62], [0.75, 5.43, 29.66], [2.25, 7.21, 29.42], [0.92, 5.42, 27.45], [6.26, 3.53, 27.19], [2.2, 3.41, 27.2], [3.72, 5.84, 26.19]], "largest_force_eV_per_A": 0.056}, "notes_on_the_results": {"warnings": ["In the slab of RbDyO₂, the elements' potentials have shifted from the bulk's by amounts that differ by 0.26 eV, and their mean places its edges."]}, "run_times": ["structure search with the learned potential PET-MAD and D3 (176 atoms): 383 s on 16 vCPUs (AMD EPYC).", "r²SCAN+rVV10 potentials and edges of a bulk crystal in our DFT code, 2 runs (2 to 4 atoms): 3 to 6 s each on 16 vCPUs (AMD EPYC).", "HSE06 band edges of a bulk crystal in our DFT code (2 atoms): 8 s on 16 vCPUs (Intel Xeon).", "HSE06 band edges of a bulk crystal in our DFT code (4 atoms): 16 s on 16 vCPUs (AMD EPYC).", "r²SCAN+rVV10 relaxation of a slab in our DFT code, 3 runs (80 to 176 atoms): 29 to 629 s each on 16 vCPUs (Intel Xeon).", "r²SCAN+rVV10 single point of a slab in our DFT code, 3 runs (80 to 176 atoms): 64 to 477 s each on 16 vCPUs (Intel Xeon)."]}